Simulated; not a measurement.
{"series": "Paramagnetic pairs with a vacancy of In in crystalline InGaZnO₄, with Ga and Zn ordered in rows, at the charge -1", "what_changes": "its partner (a small v is a vacancy)", "about": "These values are gathered from the members' own records, and the series may have further members that aren't given here. A pair of members is compared in the methods that have both. The methods disagree on it if two put it in opposite orders, each by more than any stated margin, and it's otherwise too close to tell if one is within that margin. Signs are counted likewise. A percentage is null where the mean size is within the margin. Agreement between methods doesn't show that they're right.", "quantities": [{"quantity": "the principal hyperfine coupling of ⁶⁹Ga, for the shell and along the axis where it's largest in HSE06, in MHz", "methods_and_checks": ["These are calculated by DFT in VASP, in HSE06, a dielectric-dependent PBE0, r²SCAN and PBEsol, all at HSE06's static structure, with no spin–orbit coupling. Even in the hybrids, a small isotropic part can be off by tens of per cent or more for that reason, as each record's tests on radicals show. Each cell has one k-point. For the same spin density a coupling goes as 1/S. Against measured couplings, HSE06's median error in size was 7% for nuclei other than transition-metal guests' own, which passed our check, and 39% for those, which missed it: d³ and d⁵ ions were too small, and the d⁷ and d⁸ ions of Co, Ni and Cu too large."], "members": [{"member": "Al_Zn, S = 1/2", "note": "on site 2 of In's 2 kinds (6 O at a mean 2.19 Å in the crystal)", "HSE06": -3.26, "DD-PBE0": -3.21, "r²SCAN": -6.87, "PBEsol": -8.86}, {"member": "Ga_Zn, S = 1/2", "note": "on site 2 of In's 2 kinds (6 O at a mean 2.19 Å in the crystal)", "HSE06": -3.27, "DD-PBE0": -3.27, "r²SCAN": -6.88, "PBEsol": -8.79}, {"member": "H_i, S = 1/2", "note": "on site 2 of In's 2 kinds (6 O at a mean 2.19 Å in the crystal)", "HSE06": -3.4, "DD-PBE0": -3.35, "r²SCAN": -7.44, "PBEsol": -9.17}, {"member": "Hf_In, S = 1/2", "note": "on site 1 of In's 2 kinds (6 O at a mean 2.19 Å in the crystal) and site 2 of In's 2 kinds (6 O at a mean 2.19 Å in the crystal)", "HSE06": -3.37, "DD-PBE0": -3.3, "r²SCAN": -8.15, "PBEsol": -9.96}, {"member": "N_O, S = 1/2", "note": "on site 2 of In's 2 kinds (6 O at a mean 2.19 Å in the crystal) and site 2 of O's 4 kinds (1 Ga and 3 In at a mean 2.15 Å in the crystal); never the lowest charge", "HSE06": -79.9, "DD-PBE0": -79.2, "r²SCAN": -89.0, "PBEsol": -67.0}, {"member": "Si_Ga, S = 1/2", "note": "on site 2 of In's 2 kinds (6 O at a mean 2.19 Å in the crystal)", "HSE06": -3.9, "DD-PBE0": -3.83, "r²SCAN": -9.08, "PBEsol": -9.51}, {"member": "Sn_In, S = 1/2", "note": "on site 1 of In's 2 kinds (6 O at a mean 2.19 Å in the crystal) and site 2 of In's 2 kinds (6 O at a mean 2.19 Å in the crystal)", "HSE06": -3.34, "DD-PBE0": -3.28, "r²SCAN": -8.01, "PBEsol": -9.75}, {"member": "W_In, S = 1/2", "note": "on site 1 of In's 2 kinds (6 O at a mean 2.19 Å in the crystal) and site 2 of In's 2 kinds (6 O at a mean 2.19 Å in the crystal); its one k-point may be rough; the PAW file's error in its metal's a is large. In PBEsol this coupling differs between the one k-point and a mesh by 19% of the larger.", "HSE06": 65.4, "DD-PBE0": 65.4, "r²SCAN": 77.3, "PBEsol": 59.1}], "agreement": {"margin": 1.0, "all methods": {"on_each_member's_sign": {"agree": 8, "disagree": 0}, "on_each_pair's_order": {"agree": 13, "disagree": 0, "too_close_to_tell": 15}}, "DD-PBE0 against HSE06": {"on_each_member's_sign": {"agree": 8, "disagree": 0}, "on_each_pair's_order": {"agree": 13, "disagree": 0, "too_close_to_tell": 15}, "mean_difference": 0.125, "mean_absolute_difference_as_percent_of_the_mean_size": 0.6, "mean_absolute_difference_in_changes_between_members_as_percent_of_their_mean_size": 0.5}, "r²SCAN against HSE06": {"on_each_member's_sign": {"agree": 8, "disagree": 0}, "on_each_pair's_order": {"agree": 13, "disagree": 0, "too_close_to_tell": 15}, "mean_difference": -2.89, "mean_absolute_difference_as_percent_of_the_mean_size": 28.3, "mean_absolute_difference_in_changes_between_members_as_percent_of_their_mean_size": 15.6}, "PBEsol against HSE06": {"on_each_member's_sign": {"agree": 8, "disagree": 0}, "on_each_pair's_order": {"agree": 13, "disagree": 0, "too_close_to_tell": 15}, "mean_difference": -3.61, "mean_absolute_difference_as_percent_of_the_mean_size": 33.0, "mean_absolute_difference_in_changes_between_members_as_percent_of_their_mean_size": 14.0}}}, {"quantity": "the principal hyperfine coupling of ¹¹⁵In, for the shell and along the axis where it's largest in HSE06, in MHz", "methods_and_checks": ["These are calculated by DFT in VASP, in HSE06, a dielectric-dependent PBE0, r²SCAN and PBEsol, all at HSE06's static structure, with no spin–orbit coupling. Even in the hybrids, a small isotropic part can be off by tens of per cent or more for that reason, as each record's tests on radicals show. Each cell has one k-point. For the same spin density a coupling goes as 1/S. Against measured couplings, HSE06's median error in size was 7% for nuclei other than transition-metal guests' own, which passed our check, and 39% for those, which missed it: d³ and d⁵ ions were too small, and the d⁷ and d⁸ ions of Co, Ni and Cu too large."], "members": [{"member": "Al_Zn, S = 1/2", "note": "on site 2 of In's 2 kinds (6 O at a mean 2.19 Å in the crystal)", "HSE06": -83.1, "DD-PBE0": -81.5, "r²SCAN": -85.5, "PBEsol": -89.0}, {"member": "Ga_Zn, S = 1/2", "note": "on site 2 of In's 2 kinds (6 O at a mean 2.19 Å in the crystal)", "HSE06": -82.9, "DD-PBE0": -81.3, "r²SCAN": -85.6, "PBEsol": -88.7}, {"member": "H_i, S = 1/2", "note": "on site 2 of In's 2 kinds (6 O at a mean 2.19 Å in the crystal)", "HSE06": -81.7, "DD-PBE0": -80.1, "r²SCAN": -83.9, "PBEsol": -87.3}, {"member": "Hf_In, S = 1/2", "note": "on site 1 of In's 2 kinds (6 O at a mean 2.19 Å in the crystal) and site 2 of In's 2 kinds (6 O at a mean 2.19 Å in the crystal)", "HSE06": -82.7, "DD-PBE0": -81.2, "r²SCAN": -85.5, "PBEsol": -88.8}, {"member": "N_O, S = 1/2", "note": "on site 2 of In's 2 kinds (6 O at a mean 2.19 Å in the crystal) and site 2 of O's 4 kinds (1 Ga and 3 In at a mean 2.15 Å in the crystal); never the lowest charge", "HSE06": -133.0, "DD-PBE0": -131.0, "r²SCAN": -151.0, "PBEsol": -124.0}, {"member": "Si_Ga, S = 1/2", "note": "on site 2 of In's 2 kinds (6 O at a mean 2.19 Å in the crystal)", "HSE06": -79.5, "DD-PBE0": -77.9, "r²SCAN": -83.7, "PBEsol": -87.2}, {"member": "Sn_In, S = 1/2", "note": "on site 1 of In's 2 kinds (6 O at a mean 2.19 Å in the crystal) and site 2 of In's 2 kinds (6 O at a mean 2.19 Å in the crystal)", "HSE06": -82.9, "DD-PBE0": -81.2, "r²SCAN": -85.9, "PBEsol": -89.2}, {"member": "W_In, S = 1/2", "note": "on site 1 of In's 2 kinds (6 O at a mean 2.19 Å in the crystal) and site 2 of In's 2 kinds (6 O at a mean 2.19 Å in the crystal); its one k-point may be rough; the PAW file's error in its metal's a is large", "HSE06": 556.0, "DD-PBE0": 552.0, "r²SCAN": 725.0, "PBEsol": 1006.0}], "agreement": {"margin": 1.0, "all methods": {"on_each_member's_sign": {"agree": 8, "disagree": 0}, "on_each_pair's_order": {"agree": 20, "disagree": 0, "too_close_to_tell": 8}}, "DD-PBE0 against HSE06": {"on_each_member's_sign": {"agree": 8, "disagree": 0}, "on_each_pair's_order": {"agree": 21, "disagree": 0, "too_close_to_tell": 7}, "mean_difference": 0.95, "mean_absolute_difference_as_percent_of_the_mean_size": 1.3, "mean_absolute_difference_in_changes_between_members_as_percent_of_their_mean_size": 0.9}, "r²SCAN against HSE06": {"on_each_member's_sign": {"agree": 8, "disagree": 0}, "on_each_pair's_order": {"agree": 20, "disagree": 0, "too_close_to_tell": 8}, "mean_difference": 16.7, "mean_absolute_difference_as_percent_of_the_mean_size": 17.3, "mean_absolute_difference_in_changes_between_members_as_percent_of_their_mean_size": 27.3}, "PBEsol against HSE06": {"on_each_member's_sign": {"agree": 8, "disagree": 0}, "on_each_pair's_order": {"agree": 20, "disagree": 0, "too_close_to_tell": 8}, "mean_difference": 52.7, "mean_absolute_difference_as_percent_of_the_mean_size": 42.0, "mean_absolute_difference_in_changes_between_members_as_percent_of_their_mean_size": 67.7}}}, {"quantity": "the principal hyperfine coupling of ¹⁷O, for the shell and along the axis where it's largest in HSE06, in MHz", "methods_and_checks": ["These are calculated by DFT in VASP, in HSE06, a dielectric-dependent PBE0, r²SCAN and PBEsol, all at HSE06's static structure, with no spin–orbit coupling. Even in the hybrids, a small isotropic part can be off by tens of per cent or more for that reason, as each record's tests on radicals show. Each cell has one k-point. For the same spin density a coupling goes as 1/S. Against measured couplings, HSE06's median error in size was 7% for nuclei other than transition-metal guests' own, which passed our check, and 39% for those, which missed it: d³ and d⁵ ions were too small, and the d⁷ and d⁸ ions of Co, Ni and Cu too large."], "members": [{"member": "Al_Zn, S = 1/2", "note": "on site 2 of In's 2 kinds (6 O at a mean 2.19 Å in the crystal)", "HSE06": -317.0, "DD-PBE0": -317.0, "r²SCAN": -330.0, "PBEsol": -187.0}, {"member": "Ga_Zn, S = 1/2", "note": "on site 2 of In's 2 kinds (6 O at a mean 2.19 Å in the crystal)", "HSE06": -317.0, "DD-PBE0": -317.0, "r²SCAN": -329.0, "PBEsol": -186.0}, {"member": "H_i, S = 1/2", "note": "on site 2 of In's 2 kinds (6 O at a mean 2.19 Å in the crystal)", "HSE06": -315.0, "DD-PBE0": -315.0, "r²SCAN": -324.0, "PBEsol": -182.0}, {"member": "Hf_In, S = 1/2", "note": "on site 1 of In's 2 kinds (6 O at a mean 2.19 Å in the crystal) and site 2 of In's 2 kinds (6 O at a mean 2.19 Å in the crystal)", "HSE06": -316.0, "DD-PBE0": -317.0, "r²SCAN": -326.0, "PBEsol": -184.0}, {"member": "N_O, S = 1/2", "note": "on site 2 of In's 2 kinds (6 O at a mean 2.19 Å in the crystal) and site 2 of O's 4 kinds (1 Ga and 3 In at a mean 2.15 Å in the crystal); never the lowest charge", "HSE06": -124.0, "DD-PBE0": -123.0, "r²SCAN": -136.0, "PBEsol": -110.0}, {"member": "Si_Ga, S = 1/2", "note": "on site 2 of In's 2 kinds (6 O at a mean 2.19 Å in the crystal)", "HSE06": -316.0, "DD-PBE0": -317.0, "r²SCAN": -327.0, "PBEsol": -179.0}, {"member": "Sn_In, S = 1/2", "note": "on site 1 of In's 2 kinds (6 O at a mean 2.19 Å in the crystal) and site 2 of In's 2 kinds (6 O at a mean 2.19 Å in the crystal)", "HSE06": -316.0, "DD-PBE0": -317.0, "r²SCAN": -326.0, "PBEsol": -183.0}, {"member": "W_In, S = 1/2", "note": "on site 1 of In's 2 kinds (6 O at a mean 2.19 Å in the crystal) and site 2 of In's 2 kinds (6 O at a mean 2.19 Å in the crystal); its one k-point may be rough; the PAW file's error in its metal's a is large", "HSE06": -13.6, "DD-PBE0": -13.6, "r²SCAN": -19.8, "PBEsol": -20.9}], "agreement": {"margin": 1.0, "all methods": {"on_each_member's_sign": {"agree": 8, "disagree": 0}, "on_each_pair's_order": {"agree": 15, "disagree": 1, "too_close_to_tell": 12}}, "DD-PBE0 against HSE06": {"on_each_member's_sign": {"agree": 8, "disagree": 0}, "on_each_pair's_order": {"agree": 15, "disagree": 0, "too_close_to_tell": 13}, "mean_difference": -0.25, "mean_absolute_difference_as_percent_of_the_mean_size": 0.2, "mean_absolute_difference_in_changes_between_members_as_percent_of_their_mean_size": 0.7}, "r²SCAN against HSE06": {"on_each_member's_sign": {"agree": 8, "disagree": 0}, "on_each_pair's_order": {"agree": 15, "disagree": 0, "too_close_to_tell": 13}, "mean_difference": -10.4, "mean_absolute_difference_as_percent_of_the_mean_size": 4.1, "mean_absolute_difference_in_changes_between_members_as_percent_of_their_mean_size": 2.3}, "PBEsol against HSE06": {"on_each_member's_sign": {"agree": 8, "disagree": 0}, "on_each_pair's_order": {"agree": 15, "disagree": 0, "too_close_to_tell": 13}, "mean_difference": 100.0, "mean_absolute_difference_as_percent_of_the_mean_size": 40.2, "mean_absolute_difference_in_changes_between_members_as_percent_of_their_mean_size": 52.2}}}, {"quantity": "the principal hyperfine coupling of ⁶⁷Zn, for the shell and along the axis where it's largest in HSE06, in MHz", "methods_and_checks": ["These are calculated by DFT in VASP, in HSE06, a dielectric-dependent PBE0, r²SCAN and PBEsol, all at HSE06's static structure, with no spin–orbit coupling. Even in the hybrids, a small isotropic part can be off by tens of per cent or more for that reason, as each record's tests on radicals show. Each cell has one k-point. For the same spin density a coupling goes as 1/S. Against measured couplings, HSE06's median error in size was 7% for nuclei other than transition-metal guests' own, which passed our check, and 39% for those, which missed it: d³ and d⁵ ions were too small, and the d⁷ and d⁸ ions of Co, Ni and Cu too large."], "members": [{"member": "Al_Zn, S = 1/2", "note": "on site 2 of In's 2 kinds (6 O at a mean 2.19 Å in the crystal)", "HSE06": -19.1, "DD-PBE0": -19.0, "r²SCAN": -30.2, "PBEsol": -31.2}, {"member": "Ga_Zn, S = 1/2", "note": "on site 2 of In's 2 kinds (6 O at a mean 2.19 Å in the crystal)", "HSE06": -19.2, "DD-PBE0": -19.1, "r²SCAN": -30.3, "PBEsol": -31.2}, {"member": "H_i, S = 1/2", "note": "on site 2 of In's 2 kinds (6 O at a mean 2.19 Å in the crystal)", "HSE06": -19.8, "DD-PBE0": -19.7, "r²SCAN": -32.9, "PBEsol": -33.1}, {"member": "Hf_In, S = 1/2", "note": "on site 1 of In's 2 kinds (6 O at a mean 2.19 Å in the crystal) and site 2 of In's 2 kinds (6 O at a mean 2.19 Å in the crystal)", "HSE06": -19.9, "DD-PBE0": -19.7, "r²SCAN": -32.3, "PBEsol": -31.5}, {"member": "N_O, S = 1/2", "note": "on site 2 of In's 2 kinds (6 O at a mean 2.19 Å in the crystal) and site 2 of O's 4 kinds (1 Ga and 3 In at a mean 2.15 Å in the crystal); never the lowest charge", "HSE06": -2.2, "DD-PBE0": -2.15, "r²SCAN": -2.64, "PBEsol": -2.22}, {"member": "Si_Ga, S = 1/2", "note": "on site 2 of In's 2 kinds (6 O at a mean 2.19 Å in the crystal)", "HSE06": -22.1, "DD-PBE0": -22.0, "r²SCAN": -33.3, "PBEsol": -27.4}, {"member": "Sn_In, S = 1/2", "note": "on site 1 of In's 2 kinds (6 O at a mean 2.19 Å in the crystal) and site 2 of In's 2 kinds (6 O at a mean 2.19 Å in the crystal)", "HSE06": -19.6, "DD-PBE0": -19.5, "r²SCAN": -31.6, "PBEsol": -30.9}, {"member": "W_In, S = 1/2", "note": "on site 1 of In's 2 kinds (6 O at a mean 2.19 Å in the crystal) and site 2 of In's 2 kinds (6 O at a mean 2.19 Å in the crystal); its one k-point may be rough; the PAW file's error in its metal's a is large", "HSE06": 5.65, "DD-PBE0": 5.68, "r²SCAN": 6.44, "PBEsol": 4.14}], "agreement": {"margin": 1.0, "all methods": {"on_each_member's_sign": {"agree": 8, "disagree": 0}, "on_each_pair's_order": {"agree": 13, "disagree": 5, "too_close_to_tell": 10}}, "DD-PBE0 against HSE06": {"on_each_member's_sign": {"agree": 8, "disagree": 0}, "on_each_pair's_order": {"agree": 18, "disagree": 0, "too_close_to_tell": 10}, "mean_difference": 0.0975, "mean_absolute_difference_as_percent_of_the_mean_size": 0.6, "mean_absolute_difference_in_changes_between_members_as_percent_of_their_mean_size": 0.5}, "r²SCAN against HSE06": {"on_each_member's_sign": {"agree": 8, "disagree": 0}, "on_each_pair's_order": {"agree": 16, "disagree": 0, "too_close_to_tell": 12}, "mean_difference": -8.82, "mean_absolute_difference_as_percent_of_the_mean_size": 56.6, "mean_absolute_difference_in_changes_between_members_as_percent_of_their_mean_size": 56.0}, "PBEsol against HSE06": {"on_each_member's_sign": {"agree": 8, "disagree": 0}, "on_each_pair's_order": {"agree": 13, "disagree": 5, "too_close_to_tell": 10}, "mean_difference": -8.39, "mean_absolute_difference_as_percent_of_the_mean_size": 52.6, "mean_absolute_difference_in_changes_between_members_as_percent_of_their_mean_size": 58.3}}}]}